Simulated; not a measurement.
{"reaction": "MoH2Cp2 + SiH3NHSiH3 → MoH(N(SiH3)2)Cp2 + H2", "site": "SiH3NHSiH3 stands for an imide bridge. The surface is silicon nitride.", "what": "Exchange. It breaks Mo–H and H–N, and makes Mo–N and H–H.", "abbreviations": {"Cp": "cyclopentadienyl, C5H5"}, "about": "In area-selective deposition, unwanted growth often starts at a few sites or flaws of the surface that should stay bare. This is one first reaction at such a site, of a precursor, a fragment of one, an inhibitor, a co-reactant or a by-product. The second reactant is a small molecule that stands for one site of a surface, and its other groups only cap the bonds that would go on into the solid. It's free in the gas, so it lacks the solid's stiffness, crowding and neighbouring sites, and a cap that bends round and binds can set a value or a trend. Each molecule is taken as a monomer, though some dimerise, as many of Al's do. The entropies and rates are those of two free molecules, so they don't give a chance of sticking to a surface. The reaction was listed by rule, so the same pair may react faster in another way, and its molecules may never have been made. A complex may be held by a cap, and needn't be the lowest. Formulas show which atoms were joined at the start, and no multiple bonds.", "method": {"program": "PySCF 2.15.1, in Gaussian basis sets with density fitting. Elements beyond Kr have scalar-relativistic core potentials, and lighter ones no relativity.", "search": "The learned potential OrbMol-v2 searched each molecule's shapes, conformers and spins. It sought the path from random guesses with the bonds half made, and by drawing the free molecules together, and followed each saddle down on both sides. Isomers of one complex are taken to interconvert freely.", "structures": "The lowest few forms of each molecule and the lowest path's saddles were relaxed in ωB97X-D3(BJ), in def2-TZVP with def2-SVP on C and H. So were that path's intermediates, and the reactants' complex and the deepest one where the potential binds them by over 34 kJ/mol, in one whole spin. That functional also gave the harmonic vibrations (by finite differences), the dipoles, the Mayer bond orders and the Hirshfeld charges, whose free atoms are spherical, spin-restricted Hartree–Fock ones.", "energies": "Single points on those structures in def2-TZVPD, with no counterpoise correction. ωB97M-V is the main method, and each molecule has the spin that is lowest in it. Open shells are unrestricted, and so is a singlet saddle, pair's complex or molecule with a partly filled d shell, where ωB97X-D3(BJ) finds that lower. Those states were tested for stability only in that functional, from which the others start. The d⁰ molecules of Cr, Ru and Os were tested too, unless a doubt says otherwise, but are taken as open shells only where all four functionals prefer that by 8 kJ/mol or more, since exact exchange favours it. Other singlet molecules are restricted and untested. r²SCAN has no exact exchange, and usually puts barriers too low. Spin–orbit coupling is left out, but for the levels of free O, OH and halogen atoms, which are from separate first-order PBE0 runs in our DFT code.", "thermal_terms": "Ideal gases at 1 bar, of rigid rotors with unscaled harmonic vibrations, each in one conformer. The entropy of modes under about 100 cm⁻¹ is damped by Grimme's formula. All the methods share these terms.", "rates": "Transition-state theory from the free reactants over each saddle, with Eckart's tunnelling. That is in series with their meeting, as hard spheres 5 Å across, and with the products' parting, by detailed balance with such a meeting (or for a single product, with its falling apart at kT/h). They're forward rates, in the limit of high pressure, with any complex in a steady state. An error of 10 kJ/mol changes one eightfold at 300 °C. The shared entropies' error can be tenfold too, and isn't in the spread."}, "known_errors": ["Against measurements on small molecules, ωB97M-V missed three of our five marks. Its reaction enthalpies are off by 7 kJ/mol on average (8%) in 27 cases with no transition metal, which passed, and by 20 (24%) in 14 with one, which missed. Its 16 rates of abstraction are off threefold on average, which passed. Its 12 other rates are off twentyfold, and their changes between like cases by 106%, which missed. The worst are its only two of transition metals: Ti(NMe2)4 with NH3 is ten million times too slow, for no known reason, and Fe(CO)4 with H2, which changes spin, 20,000 times too fast. Its 20 activation energies are off by 7 kJ/mol (42%), which missed. In that order CCSD(T), which lacks that Ti case, is off by 6%, 16%, elevenfold, eightfold and 21%. Four more cases have no calculated rate. Nearly all the rates are of silanes and germanes, and none is of Mo, W, Ru, Rh or Ir, nor of an exchange between centres, a silylation, an addition to an oxo or a transfer of O.", "In 47 random cases with a rate, most of them small, a separate search from other random starts gave one over ten times higher in 1 (2%), by 300,000 times, and over ten times lower in 2.", "DFT refines only the potential's lowest saddle for a stage, unless that fails. ", "No site's model was checked against a measurement on a surface. So a small difference between two sites may be chance."], "molecules": {"MoH2Cp2": {"spin": "singlet", "reacting_bonds": ["Mo–H 1.67 Å, order 0.84"], "charges_e": ["Mo +0.35"], "dipole_D": 1.38, "symmetry_number": 2}, "SiH3NHSiH3": {"spin": "singlet", "reacting_bonds": ["H–N 1.01 Å, order 0.91"], "dipole_D": 0.92, "symmetry_number": 2}, "MoH(N(SiH3)2)Cp2": {"spin": "singlet", "reacting_bonds": ["Mo–N 2.13 Å, order 0.67"], "charges_e": ["Mo +0.50"], "dipole_D": 5.02, "symmetry_number": 1}, "H2": {"spin": "singlet", "reacting_bonds": ["H–H 0.76 Å, order 1.00"], "dipole_D": 0.0, "symmetry_number": 2}}, "reaction_enthalpy_at_298_K_kJ_mol": {"ωB97M-V": 8.1, "PW6B95-D3(BJ)": -1.6, "PBE0-D3(BJ)": 10.4, "r²SCAN-D4": 4.5, "range": "12.0 kJ/mol, of values near zero", "signs": "too near zero to tell"}, "of_which_zero_point_kJ_mol": -13.7, "reaction_entropy_at_298_K_J_mol_K": -76.9, "ωB97M-V_reaction_free_energy_at_1_bar_kJ_mol": {"100 °C": 36.6, "200 °C": 43.7, "300 °C": 50.4, "400 °C": 56.8}, "paths": [{"whole_spin": "singlet", "tries": 232, "path": "The lowest found. A lower one may exist.", "stages": [{"saddle_between": "the reactants' complex and the products' complex, by descents on the potential, whose saddle is like this one", "imaginary_mode_cm-1": "642i", "enthalpy_over_the_free_reactants_at_298_K_kJ_mol": {"ωB97M-V": 224.1, "PW6B95-D3(BJ)": 209.1, "PBE0-D3(BJ)": 221.1, "r²SCAN-D4": 212.9, "range": "15.0 kJ/mol, 7% of their mean size", "signs": "agree"}, "of_which_zero_point_kJ_mol": -8.2, "entropy_at_298_K_J_mol_K": -174.8, "parting": ["Mo–H 2.37 Å, order 0.20", "H–N 1.93 Å, order 0.00"], "forming": ["Mo–N 2.97 Å, order 0.16", "H–H 0.79 Å, order 0.77"], "other_bonds_between_the_two": ["Mo–H 2.36 Å, order 0.18"], "charge_on_the_first_reactants_atoms_e": 0.66, "structure_Å": "Mo 0.00 0.00 0.00; C -0.83 -1.99 0.85; H -1.58 -2.06 1.64; C 0.59 -1.88 1.04; H 1.10 -1.90 2.00; C 1.19 -1.86 -0.26; H 2.26 -1.86 -0.47; C 0.16 -1.90 -1.25; H 0.27 -1.87 -2.33; C -1.07 -1.98 -0.54; H -2.06 -1.97 -0.99; C 2.07 0.81 0.16; H 2.96 0.18 0.17; C 1.32 1.21 1.31; H 1.53 0.96 2.34; C 0.29 2.10 0.84; H -0.45 2.60 1.45; C 0.44 2.23 -0.57; H -0.24 2.77 -1.24; C 1.52 1.44 -1.01; H 1.86 1.33 -2.03; H -2.15 1.02 -0.06; H -0.96 0.20 1.32; Si -0.34 0.87 -3.78; H -0.88 0.86 -5.18; H 0.22 2.26 -3.58; H 0.91 0.02 -3.84; N -1.42 0.41 -2.58; H -1.98 0.99 -0.83; Si -2.84 -0.38 -2.97; H -3.64 0.20 -4.09; H -2.67 -1.84 -3.33; H -3.76 -0.42 -1.78"}], "lowest_complexes_found": [{"what": "the reactants' complex", "enthalpy_over_the_free_reactants_at_298_K_kJ_mol": {"ωB97M-V": -30.7, "PW6B95-D3(BJ)": -31.1, "PBE0-D3(BJ)": -33.6, "r²SCAN-D4": -29.0, "range": "4.6 kJ/mol, 15% of their mean size", "signs": "agree"}, "entropy_at_298_K_J_mol_K": -156.4, "parting": ["Mo–H 1.68 Å, order 0.82", "H–N 1.02 Å, order 0.86"], "forming": ["Mo–N 3.76 Å, order 0.00", "H–H 1.98 Å, order 0.00"], "charge_on_the_first_reactants_atoms_e": 0.1}]}], "rates": {"°C": [100, 200, 300, 400], "log10_rate_constant_cm3_per_molecule_and_s": {"ωB97M-V": [-46.8, -40.0, -35.5, -32.3], "PW6B95-D3(BJ)": [-44.7, -38.4, -34.2, -31.2], "PBE0-D3(BJ)": [-46.4, -39.7, -35.3, -32.1], "r²SCAN-D4": [-45.2, -38.8, -34.5, -31.5], "range": [2.1, 1.6, 1.3, 1.1]}, "ωB97M-V_log10_chance_per_collision": [-37.3, -30.5, -26.1, -22.9], "ωB97M-V_limited_at_300_°C_by": "a saddle", "ωB97M-V_tunnelling_factor_at_the_highest_saddle": [1.3, 1.2, 1.1, 1.1]}, "run_times": ["search over shapes, conformers and spins, with the learned potential OrbMol-v2, 3 runs (2 to 23 atoms): 12 to 127 s each on 4 vCPUs (AMD EPYC, Intel Xeon).", "ωB97X-D3(BJ) relaxations and vibrations, and single points in four functionals, in PySCF (23 atoms): 2,501 s on 8 vCPUs (AMD EPYC).", "ωB97X-D3(BJ) relaxations and vibrations, and single points in four functionals, in PySCF, 2 runs (2 to 10 atoms): 8 to 154 s each on 4 vCPUs (AMD EPYC, Intel Xeon).", "search over shapes, conformers and spins, with the learned potential OrbMol-v2 (31 atoms): 344 s on 16 vCPUs (AMD EPYC).", "ωB97X-D3(BJ) relaxations and vibrations, and single points in four functionals, in PySCF (31 atoms): 5,823 s on 16 vCPUs (AMD EPYC).", "search for a reaction's path, with the learned potential OrbMol-v2, 2 runs (33 atoms): 3,020 to 3,500 s each on 16 vCPUs (AMD EPYC).", "ωB97X-D3(BJ) saddle search and vibrations, and single points in four functionals, in PySCF (33 atoms): 7,307 s on 16 vCPUs (Intel Xeon).", "ωB97X-D3(BJ) relaxation of a complex, its vibrations, and single points in four functionals, in PySCF (33 atoms): 5,768 s on 16 vCPUs (AMD EPYC)."]}